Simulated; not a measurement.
{"title": "Ordered monolayers of R–NH₂ (R = dodecyl) on bare ZrN(100)", "method": "Plane-wave PAW DFT in VASP 6.6.1, at 0 K with no vibrations. rev-vdW-DF2 relaxed the structures, and r²SCAN+rVV10, optB88-vdW and BEEF-vdW are single points on those. The three vdW-DFs use VASP's recommended PAW datasets at 500 eV, and r²SCAN+rVV10 harder ones at 600 eV. The single points have real-space projectors, a dipole correction and on a metal a finer mesh of k-points than the relaxations. Smearing is Gaussian, of 0.15 eV on a metal and otherwise 0.03, and energies are extrapolated to none. At each density, rigid molecules with extended chains were packed from random starts, the learned potential PET-MAD-S with D3 relaxed and varied the best of those, and DFT relaxed the lowest few. The free molecule is the lowest of up to four conformers, with its chain extended.", "known_errors": "This kind of calculation missed our marks against measured monolayers, each of which was compared at its measured density, or else at the one with the lowest energy per molecule. For 33 layers the change of work function was off by 0.5 to 0.6 eV (69 to 87%, by the functional), mostly too negative, which is about as poor as guessing one value. Only 8 of those were measured from a clean face, and there rev-vdW-DF2 was off by 0.4 eV (56%). The tilts of 22 were off by 23° (109%), mostly too large. The thicknesses of 13 were off by 18%, and the densities of 18 by 19%, both mostly too small. The energies are unchecked. A second, harder search of 55 random layers found a packing over 0.1 eV lower for 3 of them, by up to 0.3 eV (16%). It moved their changes of work function, which depend strongly on the packing, by about 0.14 eV (12%) on average, and by up to 1.6 eV. Finer k-points moved 16 layers' energies by at most 0.02 eV (0.3% on average). The layer is a perfect crystal with at most three molecules in its cell, on a flat face. So small a cell can space the heads unevenly, which overstates a layer's crowding. A real layer has disordered chains, domains and pinholes, and may rebuild the face, as thiolates do on Cu, Ag and Au by binding adatoms. The search started from the stated form of the head, with acidic protons free to move, so another form may be lower. No barrier to forming the layer, or to its falling apart, was calculated. The energies leave out the entropy that a gas loses on binding, and any solvent, so they don't by themselves say which density forms. ", "face": {"name": "bare ZrN(100)", "made": "The slab was cut from the bulk crystal, with 4 atomic layers. The lowest 2 are held at the bulk's places. It keeps the lattice constants of r²SCAN+rVV10, and was relaxed again in each layer's own cell.", "known_error": "This slab is thin: with four more planes, one layer's change of work function went from 0.13 to 0.28 eV, and the energy moved by at most 0.05 eV (4%)."}, "molecule": {"formula": "C₁₂H₂₇N", "smiles": "NCCCCCCCCCCCC", "R": "dodecyl"}, "equation": "R–NH₂ → RNH₂*", "notation": "* marks what is on the face, and a negative energy is downhill from the clean face and the gas. A tilt is from the face's normal, and the thickness runs from the clean face's highest atom to each molecule's highest, both other than H, and is averaged over the cell's molecules. The change of work function is that of the vacuum level over the face, against that under the slab.", "layers": [{"molecules_per_nm²": 4.77, "area_per_molecule_Å²": 21.0, "molecules_in_the_cell": 1, "k_points": "9×9", "energy_of_the_equation_per_molecule_eV": {"rev-vdW-DF2": -1.83, "r²SCAN+rVV10": -1.9, "optB88-vdW": -2.27, "BEEF-vdW": -1.48}, "energy_per_area_in_rev-vdW-DF2_eV_per_nm²": -8.7, "change_of_work_function_eV": {"r²SCAN+rVV10": -1.38}, "work_function_of_the_clean_slab_eV": {"rev-vdW-DF2": 2.73, "r²SCAN+rVV10": 2.28, "optB88-vdW": 2.71, "BEEF-vdW": 2.72}, "tilt_of_each_tail_degrees": [28], "thickness_Å": 15.9, "gauche_bonds_within_the_cell's_tails": 0, "each_molecule's_bonds_to_the_face_Å": ["N–Zr 2.45"], "packings_relaxed_with_the_potential": 60, "DFT's_other_packings_above_it_eV_per_molecule": [0.01, 0.03]}, {"molecules_per_nm²": 3.82, "area_per_molecule_Å²": 26.2, "molecules_in_the_cell": 2, "k_points": "4×9", "energy_of_the_equation_per_molecule_eV": {"rev-vdW-DF2": -1.9, "r²SCAN+rVV10": -2.02, "optB88-vdW": -2.35, "BEEF-vdW": -1.4}, "energy_per_area_in_rev-vdW-DF2_eV_per_nm²": -7.2, "change_of_work_function_eV": {"r²SCAN+rVV10": -1.22}, "work_function_of_the_clean_slab_eV": {"rev-vdW-DF2": 2.73, "r²SCAN+rVV10": 2.29, "optB88-vdW": 2.7, "BEEF-vdW": 2.7}, "tilt_of_each_tail_degrees": [49, 49], "thickness_Å": 12.4, "gauche_bonds_within_the_cell's_tails": 0, "each_molecule's_bonds_to_the_face_Å": ["N–Zr 2.44", "N–Zr 2.47"], "packings_relaxed_with_the_potential": 80, "DFT's_other_packings_above_it_eV_per_molecule": [0.04, 0.04]}, {"molecules_per_nm²": 3.18, "area_per_molecule_Å²": 31.4, "molecules_in_the_cell": 1, "k_points": "6×10", "energy_of_the_equation_per_molecule_eV": {"rev-vdW-DF2": -1.93, "r²SCAN+rVV10": -2.06, "optB88-vdW": -2.38, "BEEF-vdW": -1.38}, "energy_per_area_in_rev-vdW-DF2_eV_per_nm²": -6.1, "change_of_work_function_eV": {"r²SCAN+rVV10": -1.06}, "work_function_of_the_clean_slab_eV": {"rev-vdW-DF2": 2.73, "r²SCAN+rVV10": 2.28, "optB88-vdW": 2.7, "BEEF-vdW": 2.71}, "tilt_of_each_tail_degrees": [58], "thickness_Å": 10.5, "gauche_bonds_within_the_cell's_tails": 0, "each_molecule's_bonds_to_the_face_Å": ["N–Zr 2.45"], "packings_relaxed_with_the_potential": 80, "DFT's_other_packings_above_it_eV_per_molecule": [0.01, 0.09]}], "between_the_densities": {"molecules_per_nm²_with_the_lowest_energy_per_molecule": {"rev-vdW-DF2": 3.18, "r²SCAN+rVV10": 3.18, "optB88-vdW": 3.18, "BEEF-vdW": 4.77}, "one_density_is_within_0.05_eV_of_the_lowest_in_every_method": false, "energy_of_each_added_molecule_eV": {"from 3.18 to 3.82 per nm²": {"rev-vdW-DF2": -1.7, "r²SCAN+rVV10": -1.8, "optB88-vdW": -2.2, "BEEF-vdW": -1.5}, "from 3.82 to 4.77 per nm²": {"rev-vdW-DF2": -1.5, "r²SCAN+rVV10": -1.4, "optB88-vdW": -1.9, "BEEF-vdW": -1.8}}, "note": "An added molecule's energy is a small difference between two layers, which magnifies their errors several times."}, "structure_of_one_layer": {"molecules_per_nm²": 4.77, "cell_Å": [[4.488, 0.898, 0.0], [-0.898, 4.488, 0.0], [0.0, 0.0, 42.0]], "atoms_Å": ["Zr -0.45 2.24 1.00 held", "N 1.80 2.69 1.00 held", "Zr 1.80 2.69 3.29 held", "N -0.45 2.24 3.29 held", "Zr -0.45 2.24 5.61", "N 1.80 2.69 5.60", "Zr 1.80 2.70 7.79", "N 2.25 0.45 7.94", "Zr 2.24 0.45 1.00 held", "N 0.00 0.00 1.00 held", "Zr 0.00 0.00 3.29 held", "N 2.24 0.45 3.29 held", "Zr 2.25 0.45 5.61", "N -0.00 0.00 5.61", "Zr -0.00 -0.01 7.87", "N -0.44 2.24 7.94", "N 4.83 0.92 10.29", "C 3.88 1.46 11.29", "C 4.55 1.97 12.56", "C 3.56 2.55 13.58", "C 4.26 3.14 14.81", "C 3.29 3.74 15.83", "C 3.99 4.35 17.04", "C 3.02 4.93 18.07", "C 3.72 5.54 19.29", "C 2.75 6.10 20.33", "C 3.44 6.70 21.55", "C 2.47 7.24 22.60", "C 3.17 7.85 23.81", "H 5.14 -0.03 10.55", "H 5.68 1.49 10.24", "H 3.32 2.28 10.80", "H 3.15 0.67 11.52", "H 5.14 1.15 13.03", "H 5.29 2.75 12.28", "H 2.95 3.33 13.09", "H 2.85 1.76 13.90", "H 4.87 2.36 15.29", "H 4.97 3.92 14.48", "H 2.58 2.95 16.16", "H 2.67 4.51 15.33", "H 4.69 5.14 16.71", "H 4.62 3.57 17.53", "H 2.39 5.70 17.59", "H 2.32 4.14 18.41", "H 4.41 6.34 18.96", "H 4.36 4.77 19.76", "H 2.10 6.86 19.85", "H 2.06 5.29 20.66", "H 4.11 7.52 21.22", "H 4.10 5.94 22.01", "H 1.80 7.99 22.13", "H 1.81 6.41 22.93", "H 3.83 8.68 23.51", "H 2.45 8.24 24.54", "H 3.80 7.11 24.32"]}, "run_times": ["rev-vdW-DF2 relaxation of a molecule in VASP, with the learned potential PET-MAD-S choosing the steps, 2 runs (40 atoms): 335 to 375 s each on 32 vCPUs (AMD EPYC).", "single points of a molecule in VASP, in rev-vdW-DF2, optB88-vdW, BEEF-vdW (40 atoms): 439 s on 32 vCPUs (AMD EPYC).", "single points of a molecule in VASP, in r²SCAN+rVV10 (40 atoms): 391 s on 32 vCPUs (AMD EPYC).", "search over packings with the learned potential PET-MAD-S and D3, 2 runs (56 to 64 atoms): 175 to 294 s each on 16 vCPUs (Intel Xeon).", "rev-vdW-DF2 relaxation in VASP, with the learned potential PET-MAD-S choosing the steps, 9 runs (56 to 120 atoms): 1,027 to 3,508 s each on 32 vCPUs (AMD EPYC, Intel Xeon).", "rev-vdW-DF2 relaxation in VASP, with the learned potential PET-MAD-S choosing the steps, 7 runs (16 to 40 atoms): 517 to 1,914 s each on 16 vCPUs (AMD EPYC, Intel Xeon).", "single points in VASP, in rev-vdW-DF2, optB88-vdW, BEEF-vdW, 4 runs (56 to 120 atoms): 1,533 to 11,214 s each on 32 vCPUs (AMD EPYC, Intel Xeon).", "single points in VASP, in r²SCAN+rVV10, 6 runs (16 to 120 atoms): 1,431 to 4,410 s each on 32 vCPUs (AMD EPYC, Intel Xeon).", "single points in VASP, in rev-vdW-DF2, with spin, 3 runs (56 to 120 atoms): 729 to 3,957 s each on 32 vCPUs (AMD EPYC, Intel Xeon).", "single points in VASP, in rev-vdW-DF2, optB88-vdW, BEEF-vdW, 4 runs (16 to 40 atoms): 1,317 to 4,336 s each on 16 vCPUs (AMD EPYC, Intel Xeon).", "search over packings with the learned potential PET-MAD-S and D3 (120 atoms): 551 s on 32 vCPUs (Intel Xeon)."]}